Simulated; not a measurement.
{"formula": "LaRh2Pd3", "space_group": "Cmmm", "property": "plasma frequency and Fermi velocity", "method": {"name": "r²SCAN", "program": "The DFT code and BoltzTraP2 26.3.1", "known_error": "In our tests on 28 metals, its plasma frequencies missed the measured ones by 13% in the median and were mostly too high, most of all in the magnets Fe and FeSn, at 1.7 and 2.6 times the measured."}, "notes": ["BoltzTraP2 interpolated the bands from 2180 irreducible k-points. The sums over the Fermi surface are at 300 K, without spin–orbit coupling. The plasma frequency is Drude's, unscreened. All electrons are taken to have one mean free path λ, which isn't calculated. Correlations that make electrons heavier are left out."], "values": {"plasma_frequency_eV": 4.8, "rms_fermi_velocity_1e5_m_per_s": 4.4, "resistivity_times_mean_free_path_1e-16_ohm_m2": 10.0, "lowest_plasma_frequency_eV": 3.95, "highest_plasma_frequency_eV": 5.2, "resistivity_times_mean_free_path_along_best_axis_1e-16_ohm_m2": 8.03, "resistivity_times_mean_free_path_along_worst_axis_1e-16_ohm_m2": 14.5}, "structure": {"cell": {"a": 5.266, "b": 9.317, "c": 4.382}, "sites": [["La", "2a", 0, 0, 0], ["Rh", "4f", 0.25, 0.25, 0.5], ["Pd", "2c", 0.5, 0, 0.5], ["Pd", "4i", 0, 0.3299, 0]], "relaxed_in": "r²SCAN", "starting_structure": "a guess, made by putting other elements into another crystal's structure, and relaxing or resizing it with learned potentials"}, "ground_state": {"method": "r²SCAN", "program": "dft", "energy_above_hull_meV_per_atom": 84, "magnetic_order": "none"}, "notes_on_the_results": {"notes": ["The plasma frequency is 5.20 eV along c, 5.14 along a and 3.95 along b, with a root mean square of 4.80. On their own k-mesh, these sums have 0.82 states per eV and atom at the Fermi level.", "The resistivity times λ is 8.03 × 10⁻¹⁶ Ω m² along c, 9.45 along a and 14.5 along b, with a harmonic mean of 10.0."]}, "run_times": {"this_property": ["r²SCAN single point with band energies (6 atoms, 420 k-points, bands at 125 k-points): 21 s on 4 vCPUs (Intel Xeon).", "r²SCAN single point with band energies, 7 runs (6 atoms, 420 k-points): from 6 s (bands at 316 k-points) to 17 s (bands at 1,090 k-points) on 16 vCPUs, summing to 73 s.", "BoltzTraP2, band interpolation and Boltzmann transport, 4 runs (6 atoms, 7 bands): from 5 s (125 irreducible k-points) to 25 s (2,180 irreducible k-points) on 4 vCPUs (AMD EPYC), summing to 44 s.", "Together these used 24 vCPU-minutes."]}}